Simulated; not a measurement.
{"title": "Diffusion of Ni through Ta₂AlC, as an interstitial", "series": ["Guests in Ta₂AlC, between the sites", "Ni in conducting carbides, between the sites"], "method": "Plane-wave PAW DFT in our DFT code, in a neutral periodic cell of the ideal crystal, of fixed size, at 0 K, with no zero-point energy or spin–orbit coupling. The learned potential PET-OMat-S 1.0 proposed starting structures, and gives none of the values. r²SCAN relaxed them with quicker settings: a 2×2×2 k-mesh, a smearing of 0.2 eV, coarser grids, larger cores for a host's late metals, and plane waves that fade out around 390 eV. r²SCAN's energies are single points at those structures, on a 6×6×5 mesh (interpolated from a coarser one) with that cutoff at 510 eV and a search for lower electronic and magnetic states, and are extrapolated from a smearing of 0.1 eV to none. PBEsol, RPBE and optB86b-vdW gave single points on the coarse mesh, with spin only where r²SCAN has moments and with those structures stretched to each one's own lattice, and take r²SCAN's correction for the mesh. HSE06 did likewise at r²SCAN's lattice, for r²SCAN's lowest form and highest saddle alone, though a hybrid on so coarse a mesh is unreliable in a conductor. Tantalum has 13 valence electrons.", "search": "The potential found 15 forms and tried 38 paths between them. r²SCAN then made 13 relaxations, screened the saddles that could matter by single points, and made 9 climbing-image elastic bands, from bent starts. No saddle's vibrations were calculated. The search lets the guest push out a host atom that stays near, but adds no other defect to the ideal crystal. This is diffusion through the perfect lattice, while in a real film grain boundaries are often much faster.", "definitions": "The migration barrier is the highest saddle of the lowest path found on which the guest can travel without end, over the defect's lowest form. The highest saddle over the guest's own element is the solution energy plus the barrier. The guest comes from face-centred cubic Ni, whose atoms' moments, in μB, are 0.7 in r²SCAN, 0.6 in PBEsol, 0.7 in RPBE and 0.6 in optB86b-vdW. The host's formation energy takes its carbon from diamond. A relaxation volume is by how much the defect would swell the crystal at a fixed shape (which the bulk modulus also assumes), and directions are on the conventional cell's three axes.", "known_errors": "Interstitials' barriers in compounds haven't been checked against measurements. In tests, a final mesh 1.6 times as dense moved 9 barriers by 0.01 eV on average (0.4% of their size, and 0.03 eV at most), and 21 vacancies' formation energies by 0.03 eV on average (1.4% of their size, and 0.13 eV at most). Cells of twice the size moved 14 barriers by 0.09 eV on average (3.0% of their size, and 0.39 eV at most), and 12 vacancies' formation energies by 0.07 eV on average (2.3% of their size, and 0.29 eV at most). VASP in our DFT code's place moved 7 barriers by 0.01 eV on average (0.3% of their size, and 0.02 eV at most), and 4 vacancies' formation energies by 0.01 eV on average (0.3% of their size, and 0.02 eV at most). The search can miss a lower path or form. Of 53 routes that a test searched again, twice as hard and with other potentials, 4 ended with a saddle or a resting form over 0.1 eV lower, and 2 with one that much higher, by up to 23% of the barrier. ", "host": {"name": "Ta₂AlC", "structure": "layered MAX phase", "space_group": "P6_3/mmc (194)", "r²SCAN lattice constants, Å": [3.076, 3.076, 13.93], "r²SCAN bulk modulus, GPa": 205, "supercell": "128 sites, at least 12.3 Å from their images", "formation energy, eV per atom": {"r²SCAN": -0.62, "PBEsol": -0.58, "RPBE": -0.56, "optB86b-vdW": -0.57}}, "values": {"migration barrier, eV": {"r²SCAN": 1.01, "PBEsol": 0.97, "RPBE": 0.88, "optB86b-vdW": 0.93, "HSE06": 1.06}, "solution energy, eV": {"r²SCAN": -0.02, "PBEsol": -0.02, "RPBE": 0.06, "optB86b-vdW": -0.03}, "highest saddle over the guest's own element, eV": {"r²SCAN": 0.98, "PBEsol": 0.95, "RPBE": 0.94, "optB86b-vdW": 0.9}, "directions": "That barrier is for travel within the (0 0 1) plane or any equivalent.", "migration barrier in all three dimensions (an upper bound), eV": {"r²SCAN": 7.31, "PBEsol": 7.23, "RPBE": 7.0, "optB86b-vdW": 7.11}, "agreement": "r²SCAN, PBEsol, RPBE and optB86b-vdW put the migration barrier from 0.88 to 1.01 eV, a spread of 13% of r²SCAN's value."}, "rates": {"about": "Each is log₁₀ of a rate in s⁻¹, as ν exp(−E/kT) with that functional's energy. ν is 3 THz, the frequency in a sine-shaped well of the limiting hop's r²SCAN height, length and mass. That leaves out the entropy and the number of equivalent hops, which can add two or more decades, and an error of 0.1 eV is 0.75 decades at 400 °C.", "one interstitial's passages over the highest saddle": {"100 °C": {"r²SCAN": -1.1, "PBEsol": -0.7, "RPBE": 0.6, "optB86b-vdW": -0.1}, "400 °C": {"r²SCAN": 4.9, "PBEsol": 5.2, "RPBE": 5.9, "optB86b-vdW": 5.5}, "800 °C": {"r²SCAN": 7.7, "PBEsol": 7.9, "RPBE": 8.3, "optB86b-vdW": 8.1}}}, "the lowest form, in r²SCAN": {"form": "The guest lies off the sites, 1.77 Å from the nearest.", "guest's nearest atoms' distances, Å": {"Al": [2.18, 2.18, 2.18], "Ta": [2.8, 2.8, 2.8, 2.8, 2.81, 2.81]}, "guest's moment, μB": 0.0, "relaxation volume, Å³": 6.9, "atoms around the guest (x y z from it, Å)": "Al 0.00 -2.18 0.00; Al -1.87 1.11 0.00; Al 1.88 1.11 0.00; Ta 0.00 1.76 2.18; Ta 0.00 1.76 -2.18; Ta -1.52 -0.88 2.18; Ta 1.52 -0.88 2.18; Ta -1.52 -0.88 -2.18; Ta 1.52 -0.88 -2.18; C 0.00 0.01 3.46; C 0.00 0.01 -3.46"}, "the highest saddle, in r²SCAN": {"on a hop in which": "the guest moves 3.08 Å", "guest's nearest atoms' distances, Å": {"Al": [2.19, 2.43, 2.44], "Ta": [2.48, 2.48]}, "guest's moment, μB": 0.0, "relaxation volume, Å³": 8.6, "atoms around the guest (x y z from it, Å)": "Al -1.90 1.10 0.00; Al 2.40 0.36 0.00; Al 0.87 -2.28 0.00; Ta 0.90 -0.52 -2.25; Ta 0.90 -0.52 2.25; Al 0.89 2.99 0.00; Al -2.15 -2.31 0.00; Ta -0.68 2.17 -2.21; Ta -0.68 2.17 2.21; Ta -2.22 -0.51 -2.20; Ta -2.22 -0.51 2.21"}, "path": {"about": "Energies here are r²SCAN's with the quicker settings, over form A, which is the lowest with the final ones. These hops can be repeated without end, and each round advances the guest by 3.08 Å along [1 1 0] on average.", "forms": {"A": {"energy, eV": 0.0, "form": "The guest lies off the sites, 1.77 Å from the nearest."}}, "hops": [{"from": "A", "to": "A", "in which": "the guest moves 3.08 Å", "top, eV": 1.04}]}, "run_times": ["r²SCAN relaxation of the perfect supercell, in our DFT code (128 atoms): 80 s on 16 vCPUs (AMD EPYC).", "r²SCAN single points at the full cutoff, on the fine mesh with a search for lower electronic states, and on the coarse mesh, in our DFT code, 4 runs (128 to 129 atoms): 486 to 810 s each on 32 vCPUs (AMD EPYC).", "single points in PBEsol, RPBE, optB86b-vdW, in our DFT code, 2 runs (128 to 129 atoms): 122 to 2,023 s each on 8 vCPUs (AMD EPYC, Intel Xeon).", "relaxations of a reference crystal or molecule in each functional, in our DFT code, 10 runs (1 to 8 atoms): 5 to 56 s each on 8 vCPUs (AMD EPYC, Intel Xeon).", "a search for forms and paths with the learned potential PET-OMat-S 1.0, which only proposes structures (129 atoms): 845 s on 8 vCPUs (Intel Xeon).", "a stretch of the search for the lowest path, which is many r²SCAN relaxations and elastic bands, in our DFT code, 3 runs (129 atoms): 2,269 to 3,526 s each on 16 vCPUs (AMD EPYC, Intel Xeon).", "single points in HSE06, in our DFT code (129 atoms): 66 s on one H100."]}